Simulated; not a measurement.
{"material": "P4₂/mnm IrO₂(101) on F-43m InP(110)", "family": "metals on semiconductors and insulators", "design": {"substrate": "InP", "film": "IrO2", "fit": 1}, "method": "One abrupt interface between two stoichiometric slabs in vacuum, at 0 K, with the film strained to the substrate. Indices are on the axes of each space group's standard setting. Each crystal was relaxed beforehand in r²SCAN+rVV10 in VASP. The learned potential PET-MAD ranked its faces and endings, and with D3 chose the arrangement, and but for magnetic metals and some other magnets set the film's thinning and inner displacements and each slab's far face, which DFT holds as they are. r²SCAN+rVV10 in our DFT code (PAW, 480 eV, dipole correction) relaxed up to 6 Å on each side of the interface, and the same atoms of each slab alone, for up to three pairs of endings. The values are those of the pair with the highest work of separation less the cost of its two cuts, which is the potential's less what the bare slabs gain in DFT. Band edges are those of the unstrained bulk crystals in HSE06, plus any spin–orbit shift from r²SCAN in VASP, lined up by the atoms' potentials in each slab's middle, and followed to the interface along any field there.", "check_against_measurements": {"summary": "The barriers were compared with published measurements on 249 pairs, whatever face was measured and with a pair's two barriers related by its measured gap, and were 0.45 eV off for electrons and 0.53 for holes (root mean square), with the largest misses on wide gaps. Their differences between two substrates under one metal beat predicting none, though for electrons only narrowly without the gaps of over 5 eV, but those between two metals on one substrate didn't: they were 0.44 eV off against 0.38, though 70% of those measured at 0.2 eV or more had the right sign. The works were compared with those of 62 pairs, mostly from liquid drops on ceramics or glass and then raised by 28% (the median by which the solid metals' calculated surface energies exceed their liquids' measured surface tensions), and were 0.76 J/m² too high on average, most of all on nitrides, SiC and diamond, and their differences were worse than predicting none (1.04 against 0.54 J/m²). The dipole is unchecked. Where two metals' barriers were calculated to differ by 0.65 eV or more, the measured difference was typically a third of that, so a ranking of metals is the calculation's, and may not hold in real contacts. The 25 electron barriers that were calculated at 0.6 eV or less, with 1.5 eV or more for holes, were 0.5 eV too low on average. About a fifth of the library was added after this comparison: most of its magnets, ordered alloys and semimetals, every crystal of over 24 atoms, and those with Pr, Nd or a noble gas. Eleven electron barriers with those metals, seven of them Cr's, were then 0.77 eV off, or 0.43 without Cr on BN, which was 2.2 eV too low. Three more were stopped unfinished.", "properties": {"electron barrier": {"bar": "missed, with an error in a change of substrate of 0.63 eV, against a bar of 0.40 and 1.31 for predicting no change", "least_change_taken_as_resolved": "0.65 eV"}, "hole barrier": {"bar": "missed, with an error in a change of substrate of 0.80 eV, against a bar of 0.40 and 1.71 for predicting no change", "least_change_taken_as_resolved": "0.8 eV"}}, "failed": {"a barrier's change between two metals on one substrate": "an error of 0.44 eV, against a bar of 0.40 and 0.38 for predicting no change", "work of separation": "an error in a change of 1.04 J/m², against a bar of 0.45 and 0.54 for predicting no change"}}, "known_limit": "Against measurements of liquid metals on crystals with a gap, this method's works of separation did worse than predicting no change. They are those of ideal, clean faces, and can be many times the measured ones, above all on diamond, SiC and nitrides. Our DFT code often warns that a k-mesh, which is shifted off Γ, lacks the crystal's symmetry. For 107 bulk crystals with that warning, the HSE06 gaps were within 0.1 eV of VASP's. Its effect on the slabs is untested.", "warnings": ["Nothing tests how far the two crystals would react in time, or whether this interface could be grown. Other faces, endings or oxygen contents can give very different values."], "caution": "Some of these results are doubtful; see the notes after them.", "substrate": {"formula": "InP", "space_group": "F-43m", "lattice_lengths_A": [5.886, 5.886, 5.886], "face": "(110)", "cells_in_the_ending": 1, "outer_planes_before_relaxing": "InP, InP at 2.1 Å", "on_the_relaxed_bare_face": "each element's outermost atom lies at a depth of 0.0 Å for P and 0.7 Å for In", "hse06_gap_eV": 1.38, "r2scan_rvv10_gap_without_spin_orbit_coupling_eV": 1.06, "spin_orbit_coupling_included": true, "bare_ionisation_energy_eV": 5.61, "bare_electron_affinity_eV": 4.23}, "film": {"formula": "IrO2", "space_group": "P4_2/mnm", "lattice_lengths_A": [4.47, 4.47, 3.159], "face": "(101)", "cells_in_the_ending": 1, "outer_planes_before_relaxing": "O₂, Ir₂ at 0.8 Å, O₂ at 1.6 Å, O₂ at 2.6 Å", "on_the_relaxed_bare_face": "each element's outermost atom lies at a depth of 0.0 Å for O and 0.8 Å for Ir", "note": "The lattice lengths are the unstrained crystal's, and the bare levels the strained film's.", "bare_work_function_eV": 5.36}, "fit": "4 cells of IrO₂(101) on 4 of InP(110), with [1-1-1] along [1-1-2], in 98.0 Å² and 208 atoms; the film is strained by +2.7% and −2.5% in the plane and +0.0% along its normal", "values": {"electron_barrier_eV": 0.44, "hole_barrier_eV": 0.94, "work_of_separation_J_per_m2": 1.8, "shortest_distance_across_A": 1.66, "interface_dipole_eV": 0.7}, "standard_errors": {}, "definitions": {"electron_barrier_eV": "The substrate's conduction edge less the Fermi level.", "hole_barrier_eV": "The Fermi level less the substrate's valence edge.", "work_of_separation_J_per_m2": "The energy to part the interface into two relaxed slabs, with the film still strained.", "shortest_distance_across_A": "The shortest distance between an atom of the substrate and one of the film.", "interface_dipole_eV": "How far joining raises the film's levels against the substrate's, from where a common vacuum level puts them."}, "search": ["the learned potential PET-MAD, with D3's dispersion, relaxed 32 placings, and has a work of separation of 1.81 J/m² for this one", "InP ends, before relaxing and in one cell of its face, in InP, InP at 2.1 Å", "IrO₂ ends, before relaxing and in one cell of its face, in O₂, Ir₂ at 0.8 Å, O₂ at 1.6 Å, O₂ at 2.6 Å"], "other_endings": [], "bonding": "shortest distance across 1.66 Å (O–P, the film's atom first); contacts within 1.17 times their covalent radii and 0.7 Å of both atoms' shortest: O–P 3.1 per nm² at 1.66–1.68 Å, O–In 5.1 per nm² at 2.09–2.28 Å, Ir–P 4.1 per nm² at 2.22–2.37 Å, Ir–In 2.0 per nm² at 2.59–2.60 Å", "structure": {"cell_A": [[4.162, 5.886, 0.0], [-12.486, 5.886, 0.0], [0.0, 0.0, 48.0]], "symbols": "In P In P In P In P In P In P In P In P In P In P In P In P In P In P In P In P In P In P In P In P In P In P In P In P In P In P In P In P In P In P In P In P In P In P In P In P In P In P In P In P In P In P In P In P O O Ir Ir O O O O Ir Ir O O O O Ir Ir O O O O Ir Ir O O O O Ir Ir O O O O Ir Ir O O O O Ir Ir O O O O Ir Ir O O O O Ir Ir O O O O Ir Ir O O O O Ir Ir O O O O Ir Ir O O O O Ir Ir O O O O Ir Ir O O O O Ir Ir O O O O Ir Ir O O O O Ir Ir O O O O Ir Ir O O O O Ir Ir O O O O Ir Ir O O", "substrate_atoms": 88, "positions_from_the_learned_potential_A": [[-8.33, 5.47, 7.47], [-6.24, 10.12, 6.81], [-6.24, 8.82, 9.03], [-8.32, 7.35, 9.13], [-8.32, 5.87, 11.22], [-6.24, 10.27, 11.16], [-6.24, 8.83, 13.27], [-8.32, 7.36, 13.27], [-8.32, 5.89, 15.35], [-6.24, 10.3, 15.35], [-6.24, 8.83, 17.43], [-8.32, 7.36, 17.43], [-8.32, 5.89, 19.51], [-6.24, 10.3, 19.51], [-6.24, 8.83, 21.6], [-8.32, 7.36, 21.6], [-8.36, 5.85, 23.63], [-6.24, 10.21, 23.73], [-6.32, 8.73, 25.87], [-8.4, 7.32, 25.68], [-8.56, 5.89, 27.74], [-6.1, 9.92, 28.11], [-4.16, 5.47, 7.47], [-6.24, 4.23, 6.81], [-2.08, 8.82, 9.03], [-4.16, 7.35, 9.13], [-4.16, 5.87, 11.22], [-6.24, 4.38, 11.16], [-2.08, 8.83, 13.27], [-4.16, 7.36, 13.27], [-4.16, 5.89, 15.35], [-6.24, 4.41, 15.35], [-2.08, 8.83, 17.43], [-4.16, 7.36, 17.43], [-4.16, 5.89, 19.51], [-6.24, 4.41, 19.51], [-2.08, 8.83, 21.6], [-4.16, 7.36, 21.6], [-4.15, 5.94, 23.68], [-6.22, 4.47, 23.68], [-6.08, 3.1, 25.82], [-4.09, 7.52, 25.69], [-3.96, 6.27, 27.82], [-6.25, 4.65, 28.14], [-8.33, 11.35, 7.47], [2.08, 4.23, 6.81], [-10.4, 8.82, 9.03], [0.0, 1.47, 9.13], [-8.32, 11.75, 11.22], [2.08, 4.38, 11.16], [-10.41, 8.83, 13.27], [0.0, 1.47, 13.27], [0.0, 0.0, 15.35], [2.08, 4.41, 15.35], [-10.41, 8.83, 17.43], [0.0, 1.47, 17.43], [0.0, 0.0, 19.51], [2.08, 4.41, 19.51], [-10.41, 8.83, 21.6], [0.0, 1.47, 21.6], [-8.31, 11.64, 23.55], [2.03, 4.37, 23.76], [1.97, 2.84, 25.85], [-0.06, 1.36, 25.56], [-8.22, 11.34, 27.32], [2.52, 3.7, 28.32], [-0.0, 5.47, 7.47], [-2.08, 4.23, 6.81], [-2.08, 2.93, 9.03], [0.0, 7.35, 9.13], [0.0, 5.87, 11.22], [-2.08, 4.38, 11.16], [-2.08, 2.94, 13.27], [0.0, 7.36, 13.27], [0.0, 5.89, 15.35], [-2.08, 4.41, 15.35], [-2.08, 2.94, 17.43], [0.0, 7.36, 17.43], [0.0, 5.89, 19.51], [-2.08, 4.41, 19.51], [-2.08, 2.94, 21.6], [0.0, 7.36, 21.6], [0.02, 5.98, 23.76], [-2.06, 4.5, 23.61], [-2.12, 2.94, 25.52], [-0.02, 7.3, 25.94], [-2.24, 2.48, 28.15], [-1.31, 6.32, 28.38], [-1.37, 6.29, 41.19], [-4.1, 6.08, 41.11], [-2.79, 7.22, 40.36], [-4.91, 4.51, 40.36], [-3.11, 4.0, 39.57], [-0.39, 4.23, 39.63], [-4.84, 5.3, 38.56], [-2.36, 6.63, 38.55], [-6.2, 6.44, 37.81], [-3.07, 4.93, 37.8], [-1.31, 4.57, 36.98], [-3.81, 3.29, 37.01], [-3.06, 5.89, 36.03], [-5.76, 5.66, 36.0], [-4.44, 6.94, 35.21], [-1.32, 5.47, 35.21], [-4.77, 3.61, 34.4], [-2.07, 3.82, 34.43], [-1.31, 6.41, 33.45], [-4.03, 6.18, 33.4], [-2.69, 7.48, 32.62], [-4.79, 4.51, 32.63], [-3.06, 4.1, 31.84], [-0.38, 4.4, 31.84], [-4.82, 5.37, 30.83], [-2.3, 6.71, 30.84], [-0.96, 7.9, 29.93], [-3.07, 5.09, 29.99], [-1.21, 4.82, 29.1], [-3.84, 3.4, 29.13], [-7.61, 9.23, 41.19], [2.14, 3.13, 41.11], [-9.04, 10.17, 40.36], [-11.16, 7.45, 40.36], [-9.35, 6.94, 39.57], [-6.64, 7.17, 39.63], [1.4, 2.35, 38.56], [-8.61, 9.57, 38.55], [0.05, 3.49, 37.81], [-9.31, 7.87, 37.8], [-7.56, 7.52, 36.98], [-10.05, 6.23, 37.01], [-9.3, 8.84, 36.03], [0.48, 2.71, 36.0], [1.8, 4.0, 35.21], [-7.56, 8.41, 35.21], [-11.01, 6.55, 34.4], [-8.3, 6.75, 34.42], [-7.56, 9.33, 33.44], [2.24, 3.25, 33.42], [-8.92, 10.44, 32.64], [-11.0, 7.5, 32.64], [-9.27, 7.09, 31.81], [-6.61, 7.26, 31.81], [1.51, 2.59, 30.91], [-8.47, 9.74, 30.81], [-7.11, 11.01, 30.03], [-9.29, 8.14, 29.98], [-7.65, 7.46, 29.04], [-10.03, 6.51, 29.22], [-0.33, 1.87, 41.19], [-3.06, 1.66, 41.11], [-1.75, 2.81, 40.36], [0.29, 5.98, 40.36], [2.09, 5.47, 39.57], [-11.84, 5.7, 39.63], [0.36, 6.77, 38.56], [-1.32, 2.21, 38.55], [-1.0, 7.91, 37.81], [2.13, 6.4, 37.8], [-0.27, 0.16, 36.98], [1.4, 4.76, 37.01], [-2.02, 1.48, 36.03], [-0.56, 7.13, 36.0], [-3.4, 2.53, 35.21], [-0.28, 1.06, 35.21], [0.43, 5.08, 34.38], [3.15, 5.29, 34.44], [-0.27, 2.01, 33.45], [-2.97, 1.76, 33.41], [-1.66, 3.07, 32.63], [0.43, 6.01, 32.61], [2.16, 5.57, 31.85], [-11.77, 5.87, 31.88], [0.47, 6.9, 30.8], [-1.22, 2.36, 30.82], [0.16, 3.63, 30.05], [2.28, 6.6, 30.01], [-0.11, 0.46, 29.22], [1.59, 4.83, 29.13], [-6.57, 4.82, 41.19], [-9.3, 4.6, 41.11], [-8.0, 5.75, 40.36], [-5.95, 8.92, 40.36], [-4.15, 8.42, 39.57], [-5.59, 2.76, 39.63], [-5.88, 9.71, 38.56], [-7.57, 5.16, 38.55], [-7.24, 10.85, 37.81], [-4.11, 9.34, 37.8], [-6.52, 3.1, 36.98], [-4.85, 7.7, 37.01], [-8.26, 4.42, 36.03], [-6.8, 10.07, 36.0], [-9.64, 5.47, 35.21], [-6.52, 4.0, 35.21], [-5.82, 8.0, 34.39], [-3.11, 8.24, 34.42], [-6.54, 4.91, 33.43], [-9.25, 4.68, 33.41], [-7.93, 5.97, 32.6], [-5.83, 8.9, 32.63], [-4.07, 8.54, 31.81], [-5.54, 2.89, 31.84], [-5.88, 9.78, 30.88], [-7.62, 5.17, 30.76], [-6.26, 6.37, 29.95], [-4.25, 9.36, 29.96], [-6.56, 3.24, 29.0], [-4.87, 7.61, 29.21]], "relaxed_positions_A": [[-8.33, 5.47, 7.47], [-6.24, 10.12, 6.81], [-6.24, 8.82, 9.03], [-8.32, 7.35, 9.13], [-8.32, 5.87, 11.22], [-6.24, 10.27, 11.16], [-6.24, 8.83, 13.27], [-8.32, 7.36, 13.27], [-8.32, 5.89, 15.35], [-6.24, 10.3, 15.35], [-6.24, 8.83, 17.43], [-8.32, 7.36, 17.43], [-8.32, 5.89, 19.51], [-6.24, 10.3, 19.51], [-6.24, 8.83, 21.6], [-8.32, 7.36, 21.6], [-8.4, 5.81, 23.64], [-6.27, 10.15, 23.76], [-6.39, 8.55, 25.84], [-8.49, 7.17, 25.75], [-8.66, 5.67, 27.83], [-6.6, 9.97, 27.91], [-4.16, 5.47, 7.47], [-6.24, 4.23, 6.81], [-2.08, 8.82, 9.03], [-4.16, 7.35, 9.13], [-4.16, 5.87, 11.22], [-6.24, 4.38, 11.16], [-2.08, 8.83, 13.27], [-4.16, 7.36, 13.27], [-4.16, 5.89, 15.35], [-6.24, 4.41, 15.35], [-2.08, 8.83, 17.43], [-4.16, 7.36, 17.43], [-4.16, 5.89, 19.51], [-6.24, 4.41, 19.51], [-2.08, 8.83, 21.6], [-4.16, 7.36, 21.6], [-4.16, 5.94, 23.68], [-6.23, 4.46, 23.7], [-6.07, 3.09, 25.86], [-4.09, 7.5, 25.72], [-3.86, 6.35, 27.9], [-6.28, 4.61, 28.24], [-8.33, 11.35, 7.47], [2.08, 4.23, 6.81], [-10.4, 8.82, 9.03], [0.0, 1.47, 9.13], [-8.32, 11.75, 11.22], [2.08, 4.38, 11.16], [-10.41, 8.83, 13.27], [0.0, 1.47, 13.27], [0.0, 0.0, 15.35], [2.08, 4.41, 15.35], [-10.41, 8.83, 17.43], [0.0, 1.47, 17.43], [0.0, 0.0, 19.51], [2.08, 4.41, 19.51], [-10.41, 8.83, 21.6], [0.0, 1.47, 21.6], [-8.27, 11.7, 23.57], [2.07, 4.46, 23.7], [2.11, 3.03, 25.84], [-0.05, 1.69, 25.38], [-7.98, 11.85, 27.16], [1.97, 3.38, 28.49], [-0.0, 5.47, 7.47], [-2.08, 4.23, 6.81], [-2.08, 2.93, 9.03], [0.0, 7.35, 9.13], [0.0, 5.87, 11.22], [-2.08, 4.38, 11.16], [-2.08, 2.94, 13.27], [0.0, 7.36, 13.27], [0.0, 5.89, 15.35], [-2.08, 4.41, 15.35], [-2.08, 2.94, 17.43], [0.0, 7.36, 17.43], [0.0, 5.89, 19.51], [-2.08, 4.41, 19.51], [-2.08, 2.94, 21.6], [0.0, 7.36, 21.6], [0.0, 6.02, 23.78], [-2.07, 4.53, 23.56], [-2.19, 3.15, 25.62], [0.02, 7.31, 25.97], [-2.09, 2.58, 28.24], [-1.16, 6.38, 28.34], [-1.3, 6.23, 41.2], [-4.03, 6.02, 41.13], [-2.73, 7.17, 40.37], [-4.84, 4.45, 40.37], [-3.04, 3.94, 39.58], [-0.32, 4.17, 39.64], [-4.77, 5.24, 38.58], [-2.3, 6.57, 38.56], [-6.13, 6.38, 37.83], [-3.0, 4.87, 37.81], [-1.25, 4.52, 37.0], [-3.74, 3.23, 37.02], [-2.99, 5.84, 36.05], [-5.69, 5.6, 36.02], [-4.37, 6.88, 35.23], [-1.25, 5.41, 35.23], [-4.7, 3.55, 34.41], [-2.0, 3.76, 34.45], [-1.24, 6.38, 33.48], [-3.94, 6.14, 33.43], [-2.61, 7.44, 32.63], [-4.71, 4.48, 32.65], [-2.98, 4.06, 31.86], [-0.35, 4.39, 31.86], [-4.74, 5.4, 30.89], [-2.22, 6.68, 30.86], [-0.86, 7.86, 29.96], [-3.03, 5.08, 30.01], [-1.14, 4.86, 29.07], [-3.81, 3.4, 29.17], [-7.54, 9.17, 41.2], [2.21, 3.08, 41.13], [-8.97, 10.11, 40.37], [-11.09, 7.4, 40.37], [-9.28, 6.89, 39.58], [-6.57, 7.11, 39.64], [1.47, 2.29, 38.58], [-8.54, 9.51, 38.56], [0.11, 3.44, 37.83], [-9.24, 7.81, 37.81], [-7.49, 7.46, 37.0], [-9.98, 6.18, 37.02], [-9.23, 8.78, 36.05], [0.55, 2.65, 36.02], [1.87, 3.94, 35.23], [-7.49, 8.36, 35.23], [-10.95, 6.49, 34.41], [-8.24, 6.7, 34.43], [-7.49, 9.28, 33.47], [2.3, 3.17, 33.45], [-8.88, 10.36, 32.65], [-10.96, 7.42, 32.67], [-9.21, 7.0, 31.84], [-6.55, 7.23, 31.82], [1.5, 2.51, 30.98], [-8.47, 9.62, 30.84], [-7.15, 10.85, 30.04], [-9.32, 8.03, 30.02], [-7.7, 7.34, 29.05], [-10.08, 6.37, 29.27], [-0.26, 1.82, 41.2], [-2.99, 1.6, 41.13], [-1.68, 2.75, 40.37], [0.36, 5.92, 40.37], [2.16, 5.42, 39.58], [-11.77, 5.64, 39.64], [0.43, 6.71, 38.58], [-1.25, 2.16, 38.56], [-0.93, 7.85, 37.83], [2.2, 6.34, 37.81], [-0.21, 0.1, 37.0], [1.47, 4.7, 37.02], [-1.95, 1.42, 36.05], [-0.49, 7.07, 36.02], [-3.33, 2.47, 35.23], [-0.21, 1.0, 35.23], [0.5, 5.02, 34.4], [3.21, 5.23, 34.45], [-0.21, 1.95, 33.48], [-2.89, 1.71, 33.44], [-1.58, 3.03, 32.65], [0.5, 5.96, 32.65], [2.22, 5.49, 31.87], [-11.74, 5.79, 31.88], [0.56, 6.89, 30.86], [-1.13, 2.31, 30.85], [0.21, 3.61, 30.01], [2.31, 6.59, 30.0], [-0.18, 0.19, 29.18], [1.58, 4.88, 29.1], [-6.5, 4.76, 41.2], [-9.23, 4.55, 41.13], [-7.93, 5.69, 40.37], [-5.88, 8.87, 40.37], [-4.08, 8.36, 39.58], [-5.53, 2.7, 39.64], [-5.81, 9.65, 38.58], [-7.5, 5.1, 38.56], [-7.17, 10.79, 37.83], [-4.04, 9.29, 37.81], [-6.45, 3.04, 37.0], [-4.78, 7.65, 37.02], [-8.19, 4.36, 36.05], [-6.73, 10.01, 36.02], [-9.57, 5.41, 35.23], [-6.45, 3.94, 35.23], [-5.75, 7.95, 34.4], [-3.04, 8.18, 34.43], [-6.45, 4.87, 33.47], [-9.17, 4.63, 33.44], [-7.85, 5.93, 32.64], [-5.77, 8.86, 32.64], [-4.03, 8.47, 31.83], [-5.48, 2.88, 31.85], [-5.8, 9.77, 30.9], [-7.49, 5.12, 30.85], [-6.23, 6.36, 29.96], [-4.1, 9.35, 30.04], [-6.48, 3.2, 29.11], [-4.9, 7.73, 29.18]], "largest_force_eV_per_A": 0.043}, "notes_on_the_results": {"warnings": ["The joined cell has rearranged, moving an atom of In in InP by 3.3 Å, and another search could end elsewhere.", "The crystals have begun to react or mix, and the values include that. These atoms have lost at least half of their shortest bonds to their own crystal, and are bonded to the other: 2 P of InP (from In to O) and 1 In of InP (from P to O)."]}, "run_times": ["structure search with the learned potential PET-MAD and D3 (208 atoms): 545 s on 16 vCPUs (AMD EPYC).", "r²SCAN+rVV10 potentials and edges of a bulk crystal in our DFT code (2 atoms): 13 s on 16 vCPUs (Intel Xeon).", "HSE06 band edges of a bulk crystal in our DFT code (2 atoms): 19 s on 16 vCPUs (Intel Xeon).", "r²SCAN+rVV10 relaxation of a slab in our DFT code, 3 runs (88 to 208 atoms): 81 to 1,409 s each on 16 vCPUs (AMD EPYC, Intel Xeon).", "r²SCAN+rVV10 single point of a slab in our DFT code (208 atoms): 332 s on 60 vCPUs (AMD EPYC).", "r²SCAN+rVV10 single point of a slab in our DFT code, 2 runs (88 to 120 atoms): 135 to 239 s each on 16 vCPUs (AMD EPYC, Intel Xeon)."]}